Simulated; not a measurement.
{"formula": "Fr5IrO6", "space_group": "C2/m", "property": "magnetic ordering temperature, exchange couplings and magnons", "method": {"name": "r²SCAN linear response, with a classical Monte Carlo", "program": "The DFT code and UppASD 6.0.2"}, "notes": ["These values belong to the calculated collinear order, which may well not be the real one, and another order would have others.", "The spins are turned slightly, with all the electrons free to relax, and the energy is mapped on E = −Σ J e·e over pairs of unit vectors, so a positive J favours parallel spins.", "The Curie–Weiss temperature is much rougher than an ordering temperature, and can have the wrong sign where couplings compete.", "A coupling's neighbours are the number of such pairs that an atom of its first site has, on average.", "An element's sites are numbered as they come in the structure.", "The values leave out spin–orbit coupling.", "The remaining notes are on the crystal's structure and ground state.", "Nearly all the compounds of Fr from which the hull is built are copies of like elements' compounds, so a missing competing phase is likelier than usual.", "Without a U, r²SCAN can turn an insulating oxide or halide with moments into a metal.", "The magnetic orders were compared without spin–orbit coupling, which is strong on Ir, and can change which is lowest.", "r²SCAN can give a metal moments that are too large, or that the real one lacks, and can choose the wrong order."], "caution": "Some of these results are doubtful; see the notes after them.", "structure": {"cell": {"a": 7.112, "b": 12.357, "c": 6.851, "beta": 110.61}, "sites": [["Fr", "2a", 0, 0, 0], ["Fr", "4g", 0, 0.3394, 0], ["Fr", "4h", 0, 0.1686, 0.5], ["Ir", "2d", 0, 0.5, 0.5], ["O", "4i", 0.3371, 0, 0.6789], ["O", "8j", 0.1693, 0.3909, 0.6725]], "relaxed_in": "r²SCAN", "starting_structure": "a guess, made by putting other elements into another crystal's structure, with its cell estimated from like compounds, by learned potentials and a fit to DFT's volumes"}, "values": {"curie_temperature_K": 51, "mean_field_temperature_K": 80, "curie_weiss_temperature_K": 80, "model_keeps_the_order": true, "magnon_bandwidth_meV": 42, "mean_spins_with_what_they_induce_μB": {"Ir": 2.0}, "chief_couplings": [{"pair": "Ir–Ir", "distance_Å": 6.85, "neighbours": 2, "J_meV": 2.05}, {"pair": "Ir–Ir", "distance_Å": 7.11, "neighbours": 2, "J_meV": 0.57}, {"pair": "Ir–Ir", "distance_Å": 7.13, "neighbours": 4, "J_meV": 1.62}, {"pair": "Ir–Ir", "distance_Å": 7.95, "neighbours": 2, "J_meV": 5.68}, {"pair": "Ir–Ir", "distance_Å": 8.98, "neighbours": 4, "J_meV": -0.23}, {"pair": "Ir–Ir", "distance_Å": 10.72, "neighbours": 4, "J_meV": -0.18}, {"pair": "Ir–Ir", "distance_Å": 15.9, "neighbours": 2, "J_meV": 0.68}]}, "ground_state": {"method": "r²SCAN", "program": "dft", "energy_above_hull_meV_per_atom": 14, "magnetic_order": "ferromagnetic", "kind_of_order_is_decided_in_this_method": false}, "notes_on_the_results": {"notes": ["An oxide or a halide without a gap is often a false metal, whose couplings can be far from the real crystal's.", "In this calculation it is a metal. The moments on O1 (0.18 μB) and O2 (0.13 μB) count as induced, and not as spins. Induced moments are by Hirshfeld's partitioning.", "All of one atom's couplings add up to: Ir +20.6 meV. The model fades them out between 12 and 24 Å, and each sum is of the faded ones, though the chief couplings are given whole.", "In the model this order is stable against every small turn, so no spiral, canting or other order lies lower.", "The magnons are from linear spin-wave theory without anisotropy, and the stiffness D of ħω = Dq² is 79 meV Å², the geometric mean of three principal values that run from 20 to 470. That is an exchange stiffness A of 0.22 pJ/m. But the long waves depend too much on distant couplings for that to be given as a value. The higher magnons would be broadened by the electrons' spin flips.", "The response is on a k-mesh of 320 points, with a smearing of 0.1 eV.", "A metal's distant couplings converge slowly. In our test on 142 metals of up to 16 atoms, by the force theorem, a k-mesh 1.5 times as fine, with the couplings faded out by 36 Å, changed the mean-field temperature by a median 1%. It changed those stiffnesses and magnon speeds that we would give as values by a median 3%, and one in ten by over 14%, and it reversed the order's stability against small turns in 9 of the metals.", "The remaining notes are on the crystal's structure and ground state.", "The magnetic order is undecided, since the lowest states are too close to rank with confidence."]}, "run_times": {"this_property": ["r²SCAN single point (12 atoms, 4×4×4 k-mesh, spin-polarised, light settings): 71 s on 4 vCPUs (Intel Xeon).", "r²SCAN single point with exchange couplings (12 atoms, 320 k-points, spin-polarised): 2.8 min on 16 vCPUs (Intel Xeon).", "UppASD, classical Heisenberg Monte Carlo temperature scan with the model's ground state and spin waves (1 spin and 103 couplings per cell, supercells of some thousands of spins): 1.9 min on 2 vCPUs (AMD EPYC).", "Together these used 53 vCPU-minutes."]}}